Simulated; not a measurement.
{"material": "Ia-3 Dy₂O₃(110) on Fm-3m PbSe(110)", "family": "junctions of semiconductors and insulators", "design": {"substrate": "PbSe", "film": "Dy2O3", "fit": 1}, "method": "One abrupt interface between two stoichiometric slabs in vacuum, at 0 K, with the film strained to the substrate. Indices are on the axes of each space group's standard setting. Each crystal was relaxed beforehand in r²SCAN+rVV10 in VASP. The learned potential PET-MAD ranked its faces and endings, and with D3 chose the arrangement, and but for magnetic metals and some other magnets set the film's thinning and inner displacements and each slab's far face, which DFT holds as they are. r²SCAN+rVV10 in our DFT code (PAW, 480 eV, dipole correction) relaxed up to 6 Å on each side of the interface, and the same atoms of each slab alone, for up to three pairs of endings. The values are those of the pair with the highest work of separation less the cost of its two cuts, which is the potential's less what the bare slabs gain in DFT. Band edges are those of the unstrained bulk crystals in HSE06, plus any spin–orbit shift, lined up by the atoms' potentials in each slab's middle, and followed to the interface along any field there. The spin–orbit shifts of PbSe are HSE06's own, on that build. They're how far the whole zone's edges move, against the mean potential, when the coupling is turned on. The spin–orbit shifts of Dy₂O₃ are from r²SCAN in VASP.", "check_against_measurements": {"summary": "The valence offsets were compared with published measurements on 103 pairs, whatever face was measured, and the conduction offsets on 40, many of them derived from measured gaps. They were 0.91 and 0.93 eV off (root mean square). Half of the valence offsets were within 0.38 eV, but 19 missed by over 1 eV, and the worst by 3.9 eV. Sorted afterwards, those with a face that is said to be made neutral by a partly filled plane, or with a warning of a field, did no better than predicting no change, and those with a gap of over 6 eV were about 1.2 eV off. The work and the dipole are unchecked. About a fifth of the library was added after this comparison: most of its magnets, ordered alloys and semimetals, every crystal of over 24 atoms, and those with Pr, Nd or a noble gas.", "properties": {"valence offset": {"bar": "missed, with a mean error in a change of 0.92 eV, against a bar of 0.35 and 1.76 for predicting no change", "least_change_taken_as_resolved": "0.95 eV"}, "conduction offset": {"bar": "missed, with a mean error in a change of 0.70 eV, against a bar of 0.35 and 1.42 for predicting no change", "least_change_taken_as_resolved": "0.95 eV"}}}, "known_limit": "Where our DFT code holds a lanthanide's 4f shell in the core, it uses pslibrary's PAW files with an added f projector. That projector was set by agreement with VASP, so a repeat in VASP isn't wholly independent. Our DFT code often warns that a k-mesh, which is shifted off Γ, lacks the crystal's symmetry. For 107 bulk crystals with that warning, the HSE06 gaps were within 0.1 eV of VASP's. Its effect on the slabs is untested.", "warnings": ["The 4f electrons of Dy are held in the core, as for a trivalent atom, by pslibrary's PAW files with an added f projector that was set by agreement with VASP.", "Only those faces of Dy₂O₃ that have small cells were tried, so it may have one of lower energy.", "Nothing tests how far the two crystals would react in time, or whether this interface could be grown. Other faces, endings or oxygen contents can give very different values."], "caution": "Some of these results are doubtful; see the notes after them.", "substrate": {"formula": "PbSe", "space_group": "Fm-3m", "lattice_lengths_A": [6.145, 6.145, 6.145], "face": "(110)", "cells_in_the_ending": 1, "outer_planes_before_relaxing": "PbSe, PbSe at 2.2 Å", "on_the_relaxed_bare_face": "each element's outermost atom lies at a depth of 0.0 Å for Se and 0.0 Å for Pb", "hse06_gap_eV": 0.15, "r2scan_rvv10_gap_without_spin_orbit_coupling_eV": 0.57, "spin_orbit_coupling_included": true, "bare_ionisation_energy_eV": 4.61, "bare_electron_affinity_eV": 4.46}, "film": {"formula": "Dy2O3", "space_group": "Ia-3", "lattice_lengths_A": null, "face": "(110)", "cells_in_the_ending": 1, "outer_planes_before_relaxing": "Dy₃O₃, DyO₃ at 0.4 Å, DyO₃ at 1.9 Å, Dy₃O₂ at 2.2 Å", "on_the_relaxed_bare_face": "each element's outermost atom lies at a depth of 0.0 Å for O and 0.1 Å for Dy", "note": "The lattice lengths are the unstrained crystal's, and the bare levels the strained film's.", "hse06_gap_eV": 5.49, "r2scan_rvv10_gap_without_spin_orbit_coupling_eV": 4.43, "spin_orbit_coupling_included": true, "bare_ionisation_energy_eV": 5.87, "bare_electron_affinity_eV": 0.38}, "fit": null, "values": {"valence_offset_eV": -2.35, "conduction_offset_eV": 2.98, "work_of_separation_J_per_m2": 0.78, "shortest_distance_across_A": 2.26, "interface_dipole_eV": -1.09, "alignment": "straddling (type I), with the lower conduction edge in PbSe and the higher valence edge in PbSe"}, "standard_errors": {"work_of_separation_J_per_m2": 0.02, "valence_offset_eV": 0.22, "conduction_offset_eV": 0.22, "interface_dipole_eV": 0.12}, "definitions": {"valence_offset_eV": "The film's valence edge less the substrate's.", "conduction_offset_eV": "The film's conduction edge less the substrate's.", "work_of_separation_J_per_m2": "The energy to part the interface into two relaxed slabs, with the film still strained.", "shortest_distance_across_A": "The shortest distance between an atom of the substrate and one of the film.", "interface_dipole_eV": "How far joining raises the film's levels against the substrate's, from where a common vacuum level puts them.", "standard_errors": "Rough allowances for tied endings, a field in a slab, charge in r²SCAN's bands or a semimetal's gap on the k-mesh. They aren't statistical, and leave out the method's own error."}, "search": ["the learned potential PET-MAD, with D3's dispersion, relaxed 32 placings of 2 pairs of endings, and has a work of separation of 0.78 J/m² for this one", "PbSe ends, before relaxing and in one cell of its face, in PbSe, PbSe at 2.2 Å", "Dy₂O₃ ends, before relaxing and in one cell of its face, in Dy₃O₃, DyO₃ at 0.4 Å, DyO₃ at 1.9 Å, Dy₃O₂ at 2.2 Å", "the potential has no spin, and was given Y in place of Dy"], "other_endings": ["in the same DFT with Dy₂O₃ ending in DyO₃, Dy₃O₂ at 0.4 Å, O at 0.6 Å, Dy₃O₃ at 2.1 Å, which ranks 0.04 J/m² behind: valence offset −2.78 eV, conduction offset +2.55 eV, dipole −1.33 eV and work of separation 0.74 J/m², with a bare ionisation energy of 6.07 eV for Dy₂O₃ and O–Pb nearest across (its joined cell's furthest atom, of Pb, moved 2.30 Å; less sure, for a rearranged joined cell)", "another pair of endings ties with the first, in this ranking or in the potential's alone, so its values could have come first"], "bonding": "shortest distance across 2.26 Å (O–Pb, the film's atom first); contacts within 1.17 times their covalent radii and 0.7 Å of both atoms' shortest: O–Pb 2.5 per nm² at 2.26–2.36 Å, Dy–Se 5.0 per nm² at 3.02–3.40 Å, Dy–Pb 3.7 per nm² at 3.36–3.75 Å", "structure": {"cell_A": [[8.69, 6.145, 0.0], [-8.69, 12.29, 0.0], [0.0, 0.0, 56.0]], "symbols": "Pb Se Pb Se Pb Se Pb Se Pb Se Pb Se Pb Se Pb Se Pb Se Pb Se Pb Se Pb Se Pb Se Pb Se Pb Se Pb Se Pb Se Pb Se Pb Se Pb Se Pb Se Pb Se Pb Se Pb Se Pb Se Pb Se Pb Se Pb Se Pb Se Pb Se Pb Se Pb Se Pb Se Pb Se Pb Se Pb Se Pb Se Pb Se Pb Se Pb Se Pb Se Pb Se Pb Se Pb Se Pb Se Pb Se Pb Se Pb Se Pb Se Pb Se Pb Se Pb Se Pb Se Pb Se Pb Se Pb Se Pb Se Pb Se Pb Se Pb Se Pb Se Pb Se Pb Se Pb Se Pb Se Pb Se O Dy O O Dy Dy O O Dy O Dy O O O Dy Dy O O O Dy O Dy O O Dy Dy O O Dy O Dy O O O Dy Dy O O O Dy O Dy O O Dy Dy O O Dy O Dy O O O Dy Dy O O O Dy O Dy O O Dy Dy O O Dy O Dy O O O Dy Dy O O O Dy O Dy O O Dy Dy O O Dy O Dy O O O Dy Dy O O O Dy O Dy O O Dy Dy O O Dy O Dy O O O Dy Dy O O O Dy O Dy O O Dy Dy O O Dy O Dy O O O Dy Dy O O O Dy O Dy O O Dy Dy O O Dy O Dy O O O Dy Dy O O O Dy O Dy O O Dy Dy O O Dy O Dy O O O Dy Dy O O O Dy O Dy O O Dy Dy O O Dy O Dy O O O Dy Dy O O O Dy", "substrate_atoms": 132, "positions_from_the_learned_potential_A": [[-4.34, 6.34, 7.42], [-4.35, 9.13, 7.38], [-2.18, 9.23, 9.33], [-2.17, 6.14, 9.35], [-4.34, 6.17, 11.74], [-4.34, 9.18, 11.74], [-2.17, 9.22, 13.82], [-2.17, 6.14, 13.82], [-4.35, 6.14, 15.99], [-4.35, 9.22, 15.99], [-2.17, 9.22, 18.16], [-2.17, 6.14, 18.16], [-4.35, 6.14, 20.34], [-4.35, 9.22, 20.34], [-2.17, 9.22, 22.51], [-2.17, 6.14, 22.51], [4.29, 12.32, 24.64], [-4.37, 9.22, 24.72], [-2.28, 9.27, 27.13], [-2.09, 6.19, 27.01], [3.8, 11.45, 29.89], [-4.22, 9.38, 29.27], [-4.34, 12.49, 7.42], [-4.35, 15.28, 7.38], [-2.18, 15.37, 9.33], [-2.17, 12.28, 9.35], [-4.34, 12.32, 11.74], [-4.34, 15.33, 11.74], [-2.17, 15.36, 13.82], [-2.17, 12.29, 13.82], [-4.35, 12.29, 15.99], [-4.35, 15.36, 15.99], [-2.17, 15.36, 18.16], [-2.17, 12.29, 18.16], [-4.35, 12.29, 20.34], [-4.35, 15.36, 20.34], [-2.17, 15.36, 22.51], [-2.17, 12.29, 22.51], [-4.31, 12.26, 24.62], [-4.33, 15.36, 24.62], [-2.1, 15.32, 26.82], [-2.17, 12.32, 26.82], [-3.99, 13.14, 29.83], [4.26, 3.35, 28.79], [0.0, 0.2, 7.42], [-0.0, 2.99, 7.38], [2.17, 3.08, 9.33], [-6.52, 12.28, 9.35], [0.0, 0.03, 11.74], [0.0, 3.04, 11.74], [2.17, 3.07, 13.82], [-6.52, 12.29, 13.82], [0.0, 0.0, 15.99], [0.0, 3.07, 15.99], [2.17, 3.07, 18.16], [-6.52, 12.29, 18.16], [0.0, 0.0, 20.34], [0.0, 3.07, 20.34], [2.17, 3.07, 22.51], [-6.52, 12.29, 22.51], [-8.57, 12.24, 24.68], [-0.03, 3.08, 24.63], [2.05, 2.99, 26.87], [-6.63, 12.23, 27.08], [-0.1, 18.15, 28.85], [-0.01, 3.2, 28.89], [0.0, 6.34, 7.42], [-0.0, 9.13, 7.38], [2.17, 9.23, 9.33], [2.17, 6.14, 9.35], [0.0, 6.17, 11.74], [0.0, 9.18, 11.74], [2.17, 9.22, 13.82], [2.17, 6.14, 13.82], [0.0, 6.14, 15.99], [0.0, 9.22, 15.99], [2.17, 9.22, 18.16], [2.17, 6.14, 18.16], [0.0, 6.14, 20.34], [0.0, 9.22, 20.34], [2.17, 9.22, 22.51], [2.17, 6.14, 22.51], [-0.13, 6.21, 24.67], [-0.02, 9.23, 24.65], [2.15, 9.29, 26.8], [2.1, 6.15, 26.87], [0.03, 6.17, 28.85], [0.14, 9.34, 28.92], [0.0, 12.49, 7.42], [-0.0, 15.28, 7.38], [-6.52, 9.23, 9.33], [2.17, 12.28, 9.35], [0.0, 12.32, 11.74], [0.0, 15.33, 11.74], [-6.52, 9.22, 13.82], [2.17, 12.29, 13.82], [0.0, 12.29, 15.99], [-0.0, 15.36, 15.99], [-6.52, 9.22, 18.16], [2.17, 12.29, 18.16], [0.0, 12.29, 20.34], [-0.0, 15.36, 20.34], [2.17, 15.36, 22.51], [2.17, 12.29, 22.51], [0.01, 12.31, 24.71], [0.05, 15.38, 24.67], [-6.34, 9.19, 27.27], [2.15, 12.3, 26.85], [-0.05, 12.25, 28.68], [-0.1, 15.34, 29.14], [4.35, 6.34, 7.42], [4.34, 9.13, 7.38], [-2.18, 3.08, 9.33], [6.52, 6.14, 9.35], [4.35, 6.17, 11.74], [4.35, 9.18, 11.74], [-2.17, 3.07, 13.82], [6.52, 6.14, 13.82], [4.35, 6.14, 15.99], [4.35, 9.22, 15.99], [-2.17, 3.07, 18.16], [6.52, 6.14, 18.16], [4.35, 6.14, 20.34], [4.35, 9.22, 20.34], [-2.17, 3.07, 22.51], [6.52, 6.14, 22.51], [4.35, 6.14, 24.48], [4.35, 9.21, 24.58], [-2.07, 3.17, 26.89], [6.56, 6.15, 26.81], [4.34, 6.15, 28.59], [4.37, 9.0, 28.93], [-2.28, 3.74, 48.62], [-0.37, 17.19, 48.42], [-0.12, 0.92, 48.55], [3.76, 3.37, 48.39], [6.38, 7.74, 48.24], [2.03, 4.63, 48.22], [0.14, 5.8, 48.34], [-4.47, 11.3, 48.04], [4.4, 10.51, 48.07], [6.32, 5.4, 48.01], [-1.09, 4.48, 46.91], [3.08, 5.66, 46.69], [-7.96, 11.3, 46.62], [1.06, 3.59, 46.63], [0.67, 1.35, 46.52], [-3.72, 7.45, 46.61], [-5.82, 13.27, 46.38], [-1.49, 2.24, 46.33], [-3.15, 5.27, 46.38], [-5.7, 10.97, 46.28], [-2.35, 8.33, 44.97], [1.85, 4.82, 44.85], [-0.4, 5.42, 44.9], [4.51, 8.48, 44.71], [4.18, 10.75, 44.64], [-0.18, 16.89, 44.62], [3.84, 3.8, 44.57], [0.05, 0.72, 44.41], [6.49, 7.47, 44.41], [-6.69, 10.06, 44.32], [-3.29, 7.47, 43.02], [-5.89, 13.14, 42.95], [1.18, 3.92, 42.94], [-3.21, 5.13, 42.85], [-0.99, 4.79, 42.78], [-5.32, 10.95, 42.78], [-1.41, 2.59, 42.71], [-1.09, 7.13, 42.62], [5.25, 6.61, 42.62], [0.77, 1.73, 42.55], [2.09, 6.86, 41.24], [-4.67, 14.01, 41.16], [-4.49, 7.13, 41.15], [-0.31, 0.47, 41.01], [2.0, 4.6, 40.92], [6.34, 7.67, 40.92], [4.31, 8.73, 40.83], [-0.21, 5.14, 40.69], [-0.03, 7.48, 40.69], [1.91, 2.34, 40.6], [-5.47, 10.55, 39.3], [-1.25, 2.59, 39.23], [-3.61, 5.15, 39.22], [5.4, 6.62, 39.14], [-3.71, 7.48, 39.06], [0.63, 1.33, 39.06], [-1.49, 7.14, 38.99], [2.82, 5.28, 38.91], [-7.5, 11.42, 38.9], [-1.4, 4.8, 38.83], [2.01, 2.2, 37.52], [6.21, 7.88, 37.44], [-4.75, 11.56, 37.44], [0.15, 5.41, 37.29], [-0.18, 16.89, 37.2], [4.17, 10.75, 37.2], [-0.5, 0.72, 37.12], [-4.29, 6.86, 36.97], [2.13, 4.4, 36.97], [-2.36, 3.93, 36.89], [1.05, 1.35, 35.58], [-1.54, 6.99, 35.51], [5.53, 6.96, 35.48], [-7.55, 11.27, 35.42], [-5.34, 10.93, 35.35], [-0.97, 4.79, 35.33], [2.96, 5.66, 35.26], [-5.42, 13.29, 35.15], [0.92, 3.57, 35.18], [-3.57, 7.89, 35.15], [-2.23, 3.77, 33.72], [-0.29, 17.06, 33.7], [-0.16, 0.94, 33.76], [4.01, 3.54, 33.49], [6.35, 7.61, 33.42], [1.96, 4.7, 33.39], [-0.09, 5.65, 33.35], [-4.58, 11.3, 33.21], [4.36, 10.58, 33.25], [6.24, 5.33, 33.04], [-1.11, 4.22, 31.84], [3.25, 5.75, 31.7], [-7.87, 11.35, 31.83], [0.96, 3.41, 32.03], [0.62, 1.35, 31.7], [-3.73, 7.64, 31.75], [-5.7, 13.12, 31.36], [7.23, 8.21, 31.54], [-3.07, 5.47, 31.37], [-5.86, 10.79, 31.49], [-2.28, 12.96, 48.62], [-0.37, 7.97, 48.42], [-0.12, 10.13, 48.55], [3.76, 12.59, 48.39], [-2.31, 10.81, 48.24], [2.03, 13.85, 48.22], [0.14, 15.02, 48.34], [4.22, 8.23, 48.04], [-4.29, 13.58, 48.07], [-2.37, 8.48, 48.01], [-1.09, 13.7, 46.91], [-5.61, 8.73, 46.69], [0.74, 8.23, 46.62], [1.06, 12.81, 46.63], [0.67, 10.57, 46.52], [4.97, 4.38, 46.61], [2.87, 10.2, 46.38], [-1.49, 11.46, 46.33], [-3.15, 14.49, 46.38], [2.99, 7.9, 46.28], [6.34, 5.26, 44.97], [1.85, 14.04, 44.85], [-0.4, 14.63, 44.9], [-4.18, 11.56, 44.71], [-4.51, 13.82, 44.64], [-0.18, 7.67, 44.62], [-4.85, 6.87, 44.57], [0.05, 9.94, 44.41], [-2.2, 10.54, 44.41], [2.0, 6.99, 44.32], [5.4, 4.4, 43.02], [2.8, 10.07, 42.95], [1.18, 13.14, 42.94], [-3.21, 14.35, 42.85], [-0.99, 14.01, 42.78], [3.37, 7.87, 42.78], [-1.41, 11.8, 42.71], [-1.09, 16.34, 42.62], [-3.44, 9.68, 42.62], [0.77, 10.94, 42.55], [-6.6, 9.94, 41.24], [4.02, 10.94, 41.16], [4.2, 4.06, 41.15], [-0.31, 9.69, 41.01], [2.0, 13.82, 40.92], [-2.35, 10.74, 40.92], [-4.38, 11.8, 40.83], [-0.21, 14.36, 40.69], [-0.03, 16.69, 40.69], [1.91, 11.56, 40.6], [3.22, 7.47, 39.3], [-1.25, 11.81, 39.23], [-3.61, 14.36, 39.22], [-3.29, 9.69, 39.14], [4.98, 4.41, 39.06], [0.63, 10.54, 39.06], [-1.49, 16.36, 38.99], [-5.87, 8.35, 38.91], [1.19, 8.35, 38.9], [-1.4, 14.02, 38.83], [2.01, 11.41, 37.52], [-2.48, 10.95, 37.44], [3.94, 8.49, 37.44], [0.15, 14.62, 37.29], [-0.18, 7.67, 37.2], [-4.52, 13.82, 37.2], [-0.5, 9.94, 37.12], [4.4, 3.79, 36.97], [2.13, 13.62, 36.97], [-2.36, 13.15, 36.89], [1.05, 10.55, 35.59], [-1.55, 16.22, 35.49], [-3.17, 10.08, 35.48], [1.15, 8.2, 35.44], [3.36, 7.87, 35.35], [-0.97, 14.02, 35.36], [-5.74, 8.72, 35.3], [3.28, 10.22, 35.16], [0.88, 12.74, 35.22], [5.1, 4.79, 35.11], [-2.25, 13.03, 33.77], [-0.29, 7.84, 33.73], [-0.19, 10.19, 33.76], [-4.57, 6.63, 33.56], [-2.35, 10.77, 33.44], [1.98, 13.75, 33.47], [-0.01, 14.86, 33.41], [4.14, 8.25, 33.23], [-4.38, 13.58, 33.21], [-2.39, 8.5, 33.11], [-1.02, 13.56, 31.91], [-5.52, 8.77, 32.08], [0.96, 8.24, 31.99], [1.0, 12.61, 31.89], [0.56, 10.49, 31.71], [4.9, 4.32, 31.68], [2.89, 10.27, 31.59], [-1.5, 11.45, 31.49], [-3.06, 14.47, 31.47], [2.95, 7.93, 31.47]], "relaxed_positions_A": [[-4.34, 6.34, 7.42], [-4.35, 9.13, 7.38], [-2.18, 9.23, 9.33], [-2.17, 6.14, 9.35], [-4.34, 6.17, 11.74], [-4.34, 9.18, 11.74], [-2.17, 9.22, 13.82], [-2.17, 6.14, 13.82], [-4.35, 6.14, 15.99], [-4.35, 9.22, 15.99], [-2.17, 9.22, 18.16], [-2.17, 6.14, 18.16], [-4.35, 6.14, 20.34], [-4.35, 9.22, 20.34], [-2.17, 9.22, 22.51], [-2.17, 6.14, 22.51], [4.31, 12.28, 24.63], [-4.37, 9.24, 24.73], [-2.27, 9.26, 27.12], [-2.1, 6.19, 27.0], [3.77, 11.44, 29.89], [-4.26, 9.37, 29.25], [-4.34, 12.49, 7.42], [-4.35, 15.28, 7.38], [-2.18, 15.37, 9.33], [-2.17, 12.28, 9.35], [-4.34, 12.32, 11.74], [-4.34, 15.33, 11.74], [-2.17, 15.36, 13.82], [-2.17, 12.29, 13.82], [-4.35, 12.29, 15.99], [-4.35, 15.36, 15.99], [-2.17, 15.36, 18.16], [-2.17, 12.29, 18.16], [-4.35, 12.29, 20.34], [-4.35, 15.36, 20.34], [-2.17, 15.36, 22.51], [-2.17, 12.29, 22.51], [-4.32, 12.23, 24.62], [-4.34, 15.38, 24.62], [-2.12, 15.3, 26.82], [-2.17, 12.31, 26.81], [-3.97, 13.13, 29.82], [4.24, 3.33, 28.79], [0.0, 0.2, 7.42], [-0.0, 2.99, 7.38], [2.17, 3.08, 9.33], [-6.52, 12.28, 9.35], [0.0, 0.03, 11.74], [0.0, 3.04, 11.74], [2.17, 3.07, 13.82], [-6.52, 12.29, 13.82], [0.0, 0.0, 15.99], [0.0, 3.07, 15.99], [2.17, 3.07, 18.16], [-6.52, 12.29, 18.16], [0.0, 0.0, 20.34], [0.0, 3.07, 20.34], [2.17, 3.07, 22.51], [-6.52, 12.29, 22.51], [-8.58, 12.23, 24.66], [-0.03, 3.09, 24.62], [2.05, 2.96, 26.86], [-6.63, 12.23, 27.08], [-0.14, 18.16, 28.83], [-0.0, 3.2, 28.89], [0.0, 6.34, 7.42], [-0.0, 9.13, 7.38], [2.17, 9.23, 9.33], [2.17, 6.14, 9.35], [0.0, 6.17, 11.74], [0.0, 9.18, 11.74], [2.17, 9.22, 13.82], [2.17, 6.14, 13.82], [0.0, 6.14, 15.99], [0.0, 9.22, 15.99], [2.17, 9.22, 18.16], [2.17, 6.14, 18.16], [0.0, 6.14, 20.34], [0.0, 9.22, 20.34], [2.17, 9.22, 22.51], [2.17, 6.14, 22.51], [-0.11, 6.19, 24.65], [-0.02, 9.22, 24.65], [2.15, 9.28, 26.8], [2.14, 6.16, 26.85], [0.05, 6.15, 28.82], [0.12, 9.31, 28.94], [0.0, 12.49, 7.42], [-0.0, 15.28, 7.38], [-6.52, 9.23, 9.33], [2.17, 12.28, 9.35], [0.0, 12.32, 11.74], [0.0, 15.33, 11.74], [-6.52, 9.22, 13.82], [2.17, 12.29, 13.82], [0.0, 12.29, 15.99], [0.0, 15.36, 15.99], [-6.52, 9.22, 18.16], [2.17, 12.29, 18.16], [0.0, 12.29, 20.34], [0.0, 15.36, 20.34], [2.17, 15.36, 22.51], [2.17, 12.29, 22.51], [0.01, 12.3, 24.69], [0.04, 15.38, 24.67], [-6.36, 9.17, 27.22], [2.15, 12.3, 26.84], [-0.04, 12.24, 28.67], [-0.13, 15.32, 29.14], [4.35, 6.34, 7.42], [4.34, 9.13, 7.38], [-2.18, 3.08, 9.33], [6.52, 6.14, 9.35], [4.35, 6.17, 11.74], [4.35, 9.18, 11.74], [-2.17, 3.07, 13.82], [6.52, 6.14, 13.82], [4.35, 6.14, 15.99], [4.35, 9.22, 15.99], [-2.17, 3.07, 18.16], [6.52, 6.14, 18.16], [4.35, 6.14, 20.34], [4.35, 9.22, 20.34], [-2.17, 3.07, 22.51], [6.52, 6.14, 22.51], [4.34, 6.11, 24.49], [4.35, 9.25, 24.6], [-2.08, 3.17, 26.88], [6.55, 6.15, 26.78], [4.37, 6.13, 28.6], [4.36, 8.99, 28.94], [-2.27, 3.73, 48.57], [-0.37, 17.18, 48.38], [-0.12, 0.91, 48.51], [3.76, 3.36, 48.35], [6.39, 7.72, 48.2], [2.04, 4.62, 48.18], [0.15, 5.79, 48.3], [-4.47, 11.29, 48.0], [4.41, 10.5, 48.03], [6.32, 5.39, 47.97], [-1.09, 4.47, 46.87], [3.09, 5.65, 46.64], [-7.95, 11.29, 46.58], [1.07, 3.58, 46.59], [0.67, 1.34, 46.48], [-3.71, 7.44, 46.57], [-5.81, 13.26, 46.34], [-1.48, 2.23, 46.29], [-3.14, 5.26, 46.34], [-5.7, 10.96, 46.24], [-2.35, 8.32, 44.93], [1.86, 4.81, 44.81], [-0.4, 5.4, 44.86], [4.51, 8.47, 44.67], [4.19, 10.74, 44.6], [-0.18, 16.88, 44.58], [3.85, 3.79, 44.53], [0.06, 0.71, 44.37], [6.49, 7.46, 44.37], [-6.69, 10.05, 44.28], [-3.29, 7.46, 42.98], [-5.88, 13.13, 42.91], [1.18, 3.91, 42.9], [-3.2, 5.12, 42.81], [-0.98, 4.78, 42.74], [-5.32, 10.93, 42.74], [-1.4, 2.57, 42.67], [-1.08, 7.12, 42.58], [5.25, 6.6, 42.57], [0.78, 1.72, 42.51], [2.09, 6.85, 41.2], [-4.66, 14.0, 41.12], [-4.48, 7.12, 41.11], [-0.31, 0.46, 40.97], [2.0, 4.59, 40.88], [6.35, 7.66, 40.88], [4.32, 8.72, 40.79], [-0.2, 5.13, 40.65], [-0.02, 7.47, 40.65], [1.91, 2.33, 40.56], [-5.46, 10.54, 39.26], [-1.25, 2.58, 39.19], [-3.6, 5.13, 39.18], [5.41, 6.6, 39.09], [-3.71, 7.47, 39.02], [0.63, 1.32, 39.02], [-1.48, 7.13, 38.95], [2.82, 5.27, 38.87], [-7.49, 11.41, 38.86], [-1.4, 4.79, 38.79], [2.01, 2.18, 37.48], [6.21, 7.87, 37.4], [-4.74, 11.55, 37.4], [0.15, 5.39, 37.25], [-0.17, 16.88, 37.16], [4.18, 10.73, 37.16], [-0.49, 0.71, 37.07], [-4.29, 6.85, 36.93], [2.14, 4.39, 36.93], [-2.35, 3.92, 36.85], [1.06, 1.34, 35.54], [-1.54, 6.98, 35.49], [5.53, 6.95, 35.46], [-7.54, 11.27, 35.39], [-5.33, 10.92, 35.31], [-0.96, 4.78, 35.29], [2.96, 5.66, 35.25], [-5.42, 13.28, 35.13], [0.92, 3.56, 35.16], [-3.57, 7.89, 35.11], [-2.22, 3.75, 33.69], [-0.29, 17.05, 33.67], [-0.15, 0.93, 33.72], [4.02, 3.54, 33.47], [6.36, 7.6, 33.4], [1.96, 4.71, 33.37], [-0.09, 5.65, 33.33], [-4.57, 11.31, 33.2], [4.37, 10.58, 33.22], [6.26, 5.33, 33.02], [-1.11, 4.2, 31.81], [3.25, 5.74, 31.73], [-7.83, 11.34, 31.84], [0.96, 3.39, 32.04], [0.63, 1.34, 31.67], [-3.73, 7.63, 31.72], [-5.68, 13.13, 31.37], [7.23, 8.2, 31.51], [-3.08, 5.46, 31.37], [-5.83, 10.79, 31.45], [-2.27, 12.95, 48.57], [-0.37, 7.96, 48.38], [-0.12, 10.12, 48.51], [3.76, 12.58, 48.35], [-2.3, 10.8, 48.2], [2.04, 13.84, 48.18], [0.15, 15.01, 48.3], [4.22, 8.22, 48.0], [-4.28, 13.57, 48.03], [-2.37, 8.46, 47.97], [-1.09, 13.69, 46.87], [-5.6, 8.72, 46.64], [0.74, 8.22, 46.58], [1.07, 12.8, 46.59], [0.67, 10.56, 46.48], [4.98, 4.37, 46.57], [2.88, 10.19, 46.34], [-1.48, 11.45, 46.29], [-3.14, 14.48, 46.34], [2.99, 7.89, 46.24], [6.35, 5.25, 44.93], [1.86, 14.03, 44.81], [-0.4, 14.62, 44.86], [-4.18, 11.54, 44.67], [-4.5, 13.81, 44.6], [-0.18, 7.66, 44.58], [-4.84, 6.86, 44.53], [0.06, 9.92, 44.37], [-2.2, 10.53, 44.37], [2.0, 6.98, 44.28], [5.4, 4.39, 42.98], [2.81, 10.06, 42.91], [1.18, 13.13, 42.9], [-3.2, 14.34, 42.81], [-0.98, 14.0, 42.74], [3.37, 7.86, 42.74], [-1.4, 11.79, 42.67], [-1.08, 16.33, 42.58], [-3.44, 9.67, 42.57], [0.78, 10.93, 42.51], [-6.6, 9.92, 41.2], [4.03, 10.93, 41.12], [4.21, 4.05, 41.11], [-0.31, 9.67, 40.97], [2.0, 13.81, 40.88], [-2.34, 10.73, 40.88], [-4.37, 11.79, 40.79], [-0.2, 14.35, 40.65], [-0.02, 16.68, 40.65], [1.91, 11.55, 40.56], [3.23, 7.46, 39.26], [-1.25, 11.8, 39.19], [-3.6, 14.35, 39.18], [-3.28, 9.68, 39.09], [4.99, 4.39, 39.02], [0.63, 10.53, 39.02], [-1.48, 16.35, 38.95], [-5.87, 8.34, 38.87], [1.2, 8.34, 38.86], [-1.4, 14.0, 38.79], [2.01, 11.4, 37.48], [-2.48, 10.94, 37.4], [3.95, 8.48, 37.4], [0.15, 14.61, 37.25], [-0.17, 7.66, 37.16], [-4.51, 13.81, 37.16], [-0.49, 9.93, 37.07], [4.4, 3.78, 36.93], [2.14, 13.6, 36.93], [-2.35, 13.14, 36.85], [1.06, 10.53, 35.56], [-1.54, 16.21, 35.47], [-3.16, 10.07, 35.45], [1.16, 8.19, 35.41], [3.37, 7.86, 35.31], [-0.96, 14.01, 35.33], [-5.73, 8.71, 35.29], [3.29, 10.21, 35.13], [0.89, 12.73, 35.2], [5.11, 4.78, 35.08], [-2.24, 13.02, 33.75], [-0.29, 7.84, 33.71], [-0.19, 10.18, 33.74], [-4.57, 6.62, 33.53], [-2.35, 10.77, 33.41], [1.99, 13.74, 33.45], [0.0, 14.85, 33.4], [4.15, 8.25, 33.21], [-4.37, 13.58, 33.18], [-2.39, 8.5, 33.09], [-1.02, 13.56, 31.89], [-5.49, 8.8, 32.12], [0.98, 8.22, 32.0], [1.02, 12.6, 31.86], [0.56, 10.48, 31.69], [4.91, 4.31, 31.67], [2.88, 10.26, 31.6], [-1.49, 11.45, 31.48], [-3.05, 14.47, 31.47], [2.96, 7.92, 31.45]], "largest_force_eV_per_A": 0.059}, "notes_on_the_results": {"warnings": ["Spin–orbit coupling may close or invert PbSe's gap, so its edges may be out by a few tenths of an eV.", "The joined cell has rearranged, moving an atom of Pb in PbSe by 1.3 Å, and another search could end elsewhere.", "The crystals have begun to react or mix, and the values include that. These atoms have lost at least half of their shortest bonds to their own crystal, and are bonded to the other: 1 Pb of PbSe (from Se to O).", "The comparison with measurements had no search of the whole zone, and took every spin–orbit shift from r²SCAN, so it doesn't test how the edges of PbSe are found here."], "why_null": "Values of lattice_lengths_A and fit that aren't known to be sound are left out."}, "run_times": ["structure search with the learned potential PET-MAD and D3 (332 atoms): 1,082 s on 16 vCPUs (AMD EPYC).", "r²SCAN+rVV10 potentials and edges of a bulk crystal in our DFT code, 2 runs (2 to 40 atoms): 4 to 9 s each on 16 vCPUs (AMD EPYC).", "HSE06 band edges of a bulk crystal in our DFT code (2 atoms): 6 s on 16 vCPUs (AMD EPYC).", "HSE06 band edges of a bulk crystal in our DFT code (40 atoms): 116 s on 60 vCPUs (AMD EPYC).", "r²SCAN+rVV10 relaxation of a slab in our DFT code, 2 runs (332 atoms): 2,225 to 2,539 s each on 60 vCPUs (Intel Xeon).", "r²SCAN+rVV10 single point of a slab in our DFT code, 2 runs (332 atoms): 537 to 640 s each on 60 vCPUs (AMD EPYC, Intel Xeon).", "r²SCAN+rVV10 relaxation of a slab in our DFT code, 3 runs (132 to 200 atoms): 132 to 361 s each on 16 vCPUs (AMD EPYC).", "r²SCAN+rVV10 single point of a slab in our DFT code, 3 runs (132 to 200 atoms): 124 to 128 s each on 16 vCPUs (AMD EPYC).", "HSE06 band edges of PbSe, at listed points and over the zone, in our DFT code (2 atoms): 9 s on 16 vCPUs (Intel Xeon).", "HSE06 band edges of PbSe over the zone, without and with spin–orbit coupling, each started from r²SCAN, in our DFT code (2 atoms): 41 s on 16 vCPUs (Intel Xeon).", "HSE06 band edges of Dy₂O₃, at listed points and over the zone, in our DFT code (40 atoms): 27 s on 16 vCPUs (AMD EPYC)."]}